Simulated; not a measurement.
{"reaction": "AlHF2 + BH3 → AlH2F + BH2F", "what": "Exchange of ligands in the gas: F on Al changes places with H on the B of BH3.", "about": "One reaction of two uncharged molecules in the gas. The first is a precursor for atomic layer or chemical vapour deposition, a fragment of one or the product of its earlier exchanges, and the other a co-reactant, etchant, by-product or radical that it may meet. Such reactions run where doses overlap, and are only analogues of those on a surface. The reaction was listed by rule, so the same pair may react faster in another way, and its molecules may never have been made. Each is taken as a monomer, though some, such as BH3 and many of Al's, dimerise. Formulas show which atoms are joined, and no multiple bonds.", "method": {"program": "PySCF 2.15.1, in Gaussian basis sets with density fitting. Elements beyond Kr have scalar-relativistic core potentials, and lighter ones no relativity.", "search": "The learned potential OrbMol-v2 searched each molecule's shapes, conformers and spins. It sought the path from random guesses with the bonds half made, and by drawing the free molecules together, and followed each saddle down on both sides. Isomers of one complex are taken to interconvert freely.", "structures": "The lowest few forms of each molecule and the lowest path's saddles were relaxed in ωB97X-D3(BJ), in def2-TZVP with def2-SVP on C and H. So were that path's intermediates, and the reactants' complex and the deepest one where the potential binds them by over 34 kJ/mol, in one whole spin. That functional also gave the harmonic vibrations (by finite differences), the dipoles, the Mayer bond orders and the Hirshfeld charges, whose free atoms are spherical, spin-restricted Hartree–Fock ones.", "energies": "Single points on those structures in def2-TZVPD, with no counterpoise correction. ωB97M-V is the main method, and each molecule has the spin that is lowest in it. Open shells are unrestricted, and so is a singlet saddle, pair's complex or molecule with a partly filled d shell, where ωB97X-D3(BJ) finds that lower. Those states were tested for stability only in that functional, from which the others start. The d⁰ molecules of Cr, Ru and Os were tested too, unless a doubt says otherwise, but are taken as open shells only where all four functionals prefer that by 8 kJ/mol or more, since exact exchange favours it. Other singlet molecules are restricted and untested. r²SCAN has no exact exchange, and usually puts barriers too low. Spin–orbit coupling is left out, but for the levels of free O, OH and halogen atoms, which are from separate first-order PBE0 runs in our DFT code.", "CCSD(T)": "On restricted Hartree–Fock orbitals with a frozen core, in def2-TZVPP, plus MP2's change on going to def2-QZVPP. It isn't extrapolated to a complete basis. Transition metals' outer s and p shells, and the d shells of Ga to Br and In to I, are correlated in these valence bases with no counterpoise correction, which overbinds their saddles and complexes (by up to 26 kJ/mol, or 39%, in a few tests in MP2).", "thermal_terms": "Ideal gases at 1 bar, of rigid rotors with unscaled harmonic vibrations, each in one conformer. The entropy of modes under about 100 cm⁻¹ is damped by Grimme's formula. All the methods share these terms.", "rates": "Transition-state theory from the free reactants over each saddle, with Eckart's tunnelling. That is in series with their meeting, as hard spheres 5 Å across, and with the products' parting, by detailed balance with such a meeting (or for a single product, with its falling apart at kT/h). They're forward rates, in the limit of high pressure, with any complex in a steady state. An error of 10 kJ/mol changes one eightfold at 300 °C. The shared entropies' error can be tenfold too, and isn't in the spread."}, "known_errors": ["Against measurements on small molecules, ωB97M-V missed three of our five marks. Its reaction enthalpies are off by 7 kJ/mol on average (8%) in 27 cases with no transition metal, which passed, and by 20 (24%) in 14 with one, which missed. Its 16 rates of abstraction are off threefold on average, which passed. Its 12 other rates are off twentyfold, and their changes between like cases by 106%, which missed. The worst are its only two of transition metals: Ti(NMe2)4 with NH3 is ten million times too slow, for no known reason, and Fe(CO)4 with H2, which changes spin, 20,000 times too fast. Its 20 activation energies are off by 7 kJ/mol (42%), which missed. In that order CCSD(T), which lacks that Ti case, is off by 6%, 16%, elevenfold, eightfold and 21%. Four more cases have no calculated rate. Nearly all the rates are of silanes and germanes, and none is of Mo, W, Ru, Rh or Ir, nor of an exchange between centres, a silylation, an addition to an oxo or a transfer of O.", "In 47 random cases with a rate, most of them small, a separate search from other random starts gave one over ten times higher in 1 (2%), by 300,000 times, and over ten times lower in 2.", "DFT refines only the potential's lowest saddle for a stage, unless that fails. "], "molecules": {"AlHF2": {"spin": "singlet", "reacting_bonds": ["Al–F 1.65 Å, order 1.11"], "charges_e": ["Al +0.72"], "dipole_D": 1.37, "symmetry_number": 2}, "BH3": {"spin": "singlet", "reacting_bonds": ["B–H 1.20 Å, order 0.98"], "charges_e": ["B +0.18"], "dipole_D": 0.0, "symmetry_number": 6}, "AlH2F": {"spin": "singlet", "reacting_bonds": ["Al–H 1.58 Å, order 0.96"], "charges_e": ["Al +0.61"], "dipole_D": 1.37, "symmetry_number": 2}, "BH2F": {"spin": "singlet", "reacting_bonds": ["B–F 1.32 Å, order 1.21"], "charges_e": ["B +0.26"], "dipole_D": 0.79, "symmetry_number": 2}}, "reaction_enthalpy_at_298_K_kJ_mol": {"ωB97M-V": 34.6, "PW6B95-D3(BJ)": 31.0, "PBE0-D3(BJ)": 30.9, "r²SCAN-D4": 36.4, "CCSD(T)": 41.2, "range": "10.3 kJ/mol, 30% of their mean size", "signs": "agree"}, "of_which_zero_point_kJ_mol": -0.2, "reaction_entropy_at_298_K_J_mol_K": 10.7, "ωB97M-V_reaction_free_energy_at_1_bar_kJ_mol": {"100 °C": 30.6, "200 °C": 29.7, "300 °C": 28.9, "400 °C": 28.0}, "paths": [{"whole_spin": "singlet", "tries": 64, "path": "The lowest found. A lower one may exist.", "stages": [{"no_barrier": "On the potential the free reactants can fall together into the products' complex with no barrier. ωB97X-D3(BJ) single points at 21 places on that approach, from +0 to -95 kJ/mol over those molecules in their lowest spins, show none over 4 kJ/mol, though one between two of them wouldn't show, and that functional and basis tend to bind more than ωB97M-V does."}], "lowest_complexes_found": [{"what": "the reactants' complex", "enthalpy_over_the_free_reactants_at_298_K_kJ_mol": {"ωB97M-V": -142.9, "PW6B95-D3(BJ)": -155.4, "PBE0-D3(BJ)": -163.5, "r²SCAN-D4": -166.6, "range": "23.7 kJ/mol, 15% of their mean size", "signs": "agree"}, "entropy_at_298_K_J_mol_K": -142.3, "parting": ["Al–F 1.64 Å, order 1.14", "B–H 1.29 Å, order 0.51"], "forming": ["Al–H 1.73 Å, order 0.45", "B–F 3.26 Å, order 0.00"], "other_bonds_between_the_two": ["Al–B 2.12 Å, order 0.41", "H–B 1.29 Å, order 0.51"], "charge_on_the_first_reactants_atoms_e": 0.13}]}], "rates": {"no_saddle": "The methods enter only by the reaction's free energy, so their agreement says nothing of the rate's error.", "°C": [100, 200, 300, 400], "log10_rate_constant_cm3_per_molecule_and_s": {"ωB97M-V": [-13.6, -12.5, -11.8, -11.3], "PW6B95-D3(BJ)": [-13.1, -12.1, -11.5, -11.1], "PBE0-D3(BJ)": [-13.1, -12.1, -11.5, -11.1], "r²SCAN-D4": [-13.8, -12.7, -12.0, -11.5], "CCSD(T)": [-14.5, -13.3, -12.4, -11.9], "range": [1.4, 1.2, 0.9, 0.8]}, "ωB97M-V_log10_chance_per_collision": [-4.4, -3.4, -2.7, -2.3], "ωB97M-V_limited_at_300_°C_by": "the products' parting, so this is only a ceiling, and the need to line up can make the real rate far lower"}, "doubts": ["Some of these results are doubtful; see the notes after them."], "notes_on_the_results": {"doubts": ["At 100 °C and 1 bar a complex's free energy in ωB97M-V is 90 kJ/mol under both the free reactants' and the products'. So once collisions have cooled it the pair can be held there, and the products may come far more slowly than this rate, which counts only free reactants."]}, "run_times": ["search over shapes, conformers and spins, with the learned potential OrbMol-v2, 4 runs (4 atoms): 10 to 16 s each on 4 vCPUs (AMD EPYC).", "ωB97X-D3(BJ) relaxations and vibrations, and single points in four functionals, in PySCF, 4 runs (4 atoms): 14 to 39 s each on 4 vCPUs (AMD EPYC).", "search for a reaction's path, with the learned potential OrbMol-v2 (8 atoms): 125 s on 16 vCPUs (AMD EPYC).", "ωB97X-D3(BJ) single points along a path, in PySCF (8 atoms): 139 s on 4 vCPUs (Intel Xeon).", "ωB97X-D3(BJ) relaxation of a complex, its vibrations, and single points in four functionals, in PySCF (8 atoms): 296 s on 4 vCPUs (Intel Xeon).", "CCSD(T) in a triple-zeta basis, and MP2 in that and a quadruple-zeta one, in PySCF, 4 runs (4 atoms): 5 to 49 s each on 4 vCPUs (AMD EPYC)."]}